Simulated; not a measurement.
{"formula": "GdLu(PO4)2", "space_group": "I-4m2", "property": "magnetic ordering temperature, exchange couplings and magnons", "method": {"name": "r²SCAN fit to collinear orders' energies, with a classical Monte Carlo", "program": "The DFT code and UppASD 6.0.2", "known_error": "Our tests had too few crystals with such spins to give its error."}, "notes": ["These values belong to the calculated collinear order, which may well not be the real one, and another order would have others.", "The couplings are from the energies of collinear orders, with the relaxed crystal held. 6 runs were made, in cells of up to 24 atoms. The k-meshes have 32 to 36 points.", "They are fitted to E = −Σ J e·e over pairs of unit vectors, so a positive J favours parallel spins. There are 3 couplings, out to 6.9 Å, which take in those of longer bonds. They have as many terms as there are energies, so nothing tests the fit.", "The model leaves out anisotropy, which can hold a collinear order against a small gain.", "The Curie–Weiss temperature is much rougher than an ordering temperature, and can have the wrong sign where couplings compete.", "A coupling's neighbours are the number of such pairs that an atom of its first site has, on average.", "With the same couplings, quantum spins S would have mean-field and Curie–Weiss temperatures (S + 1)/S times as large as these classical ones.", "The model leaves out the spins' dipolar energy, which matters where they order at a few kelvin.", "The remaining notes are on the crystal's structure and ground state.", "The gap in r²SCAN is typically 20 to 30% too narrow, by our tests.", "r²SCAN can choose the wrong magnetic order, or give one to a crystal that really has none."], "caution": "Some of these results are doubtful; see the notes after them.", "structure": {"cell": {"a": 6.896, "c": 6.025}, "sites": [["Gd", "2a", 0, 0, 0], ["Lu", "2c", 0, 0.5, 0.25], ["P", "2b", 0, 0, 0.5], ["P", "2d", 0, 0.5, 0.75], ["O", "8i", 0.177, 0, 0.6569], ["O", "8i", 0.3273, 0, 0.0882]], "relaxed_in": "r²SCAN", "starting_structure": "a guess, made by putting other elements into another crystal's structure, and relaxing or resizing it with learned potentials"}, "values": {"curie_temperature_K": null, "mean_field_temperature_K": null, "curie_weiss_temperature_K": -0.19, "model_keeps_the_order": false, "magnon_bandwidth_meV": null, "mean_spins_with_what_they_induce_μB": {"Gd": 7.0}, "chief_couplings": [{"pair": "Gd–Gd", "distance_Å": 5.73, "neighbours": 8, "J_meV": 0.0}, {"pair": "Gd–Gd", "distance_Å": 6.03, "neighbours": 2, "J_meV": 0.0}, {"pair": "Gd–Gd", "distance_Å": 6.9, "neighbours": 4, "J_meV": -0.01}]}, "ground_state": {"method": "r²SCAN", "program": "dft", "energy_above_hull_meV_per_atom": 8, "magnetic_order": "ferromagnetic", "kind_of_order_is_decided_in_this_method": false}, "notes_on_the_results": {"notes": ["All of one atom's couplings add up to: Gd −0.05 meV.", "Cooled in UppASD, the model ends in a spiral with a period of about 7.6 Å, 0.05 meV per spin below this order. In that state the Gd–Gd pairs at 6.03 Å that are parallel in this order have a mean cosine of −1.00, and the Gd–Gd pairs at 6.90 Å that are parallel in this order have a mean cosine of −1.00.", "In a classical Monte Carlo (UppASD) the cooled state orders at 0.14 K, against 0.21 K in mean field. Since that state isn't the collinear order that was calculated, neither of its temperatures is given as a value.", "The remaining notes are on the crystal's structure and ground state.", "The magnetic order is undecided, since the lowest states are too close to rank with confidence."]}, "run_times": {"this_property": ["r²SCAN single point, 6 runs (24 atoms, spin-polarised): from 26 s (36 k-points) to 35 s (32 k-points) on 4 vCPUs (Intel Xeon), summing to 3.1 min.", "UppASD, classical Heisenberg Monte Carlo temperature scan with the model's ground state (1 spin and 7 couplings per cell, supercells of some thousands of spins): 24 s on 16 vCPUs (Intel Xeon).", "Together these used 19 vCPU-minutes."]}}